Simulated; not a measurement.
{"material": "Pa-3 CuS₂(100) on Pnma Sr₂Sn(001)", "family": "metals on semiconductors and insulators", "design": {"substrate": "Sr2Sn", "film": "CuS2", "fit": 1}, "method": "One abrupt interface between two stoichiometric slabs in vacuum, at 0 K, with the film strained to the substrate. Indices are on the axes of each space group's standard setting. Each crystal was relaxed beforehand in r²SCAN+rVV10 in VASP. The learned potential PET-MAD ranked its faces and endings, and with D3 chose the arrangement, and but for magnetic metals and some other magnets set the film's thinning and inner displacements and each slab's far face, which DFT holds as they are. r²SCAN+rVV10 in our DFT code (PAW, 480 eV, dipole correction) relaxed up to 6 Å on each side of the interface, and the same atoms of each slab alone, for up to three pairs of endings. The values are those of the pair with the highest work of separation less the cost of its two cuts, which is the potential's less what the bare slabs gain in DFT. Band edges are those of the unstrained bulk crystals in HSE06, plus any spin–orbit shift from r²SCAN in VASP, lined up by the atoms' potentials in each slab's middle, and followed to the interface along any field there.", "check_against_measurements": {"summary": "The barriers were compared with published measurements on 249 pairs, whatever face was measured and with a pair's two barriers related by its measured gap, and were 0.45 eV off for electrons and 0.53 for holes (root mean square), with the largest misses on wide gaps. Their differences between two substrates under one metal beat predicting none, though for electrons only narrowly without the gaps of over 5 eV, but those between two metals on one substrate didn't: they were 0.44 eV off against 0.38, though 70% of those measured at 0.2 eV or more had the right sign. The works were compared with those of 62 pairs, mostly from liquid drops on ceramics or glass and then raised by 28% (the median by which the solid metals' calculated surface energies exceed their liquids' measured surface tensions), and were 0.76 J/m² too high on average, most of all on nitrides, SiC and diamond, and their differences were worse than predicting none (1.04 against 0.54 J/m²). The dipole is unchecked. Where two metals' barriers were calculated to differ by 0.65 eV or more, the measured difference was typically a third of that, so a ranking of metals is the calculation's, and may not hold in real contacts. The 25 electron barriers that were calculated at 0.6 eV or less, with 1.5 eV or more for holes, were 0.5 eV too low on average. About a fifth of the library was added after this comparison: most of its magnets, ordered alloys and semimetals, every crystal of over 24 atoms, and those with Pr, Nd or a noble gas. Eleven electron barriers with those metals, seven of them Cr's, were then 0.77 eV off, or 0.43 without Cr on BN, which was 2.2 eV too low. Three more were stopped unfinished.", "properties": {"electron barrier": {"bar": "missed, with an error in a change of substrate of 0.63 eV, against a bar of 0.40 and 1.31 for predicting no change", "least_change_taken_as_resolved": "0.65 eV"}, "hole barrier": {"bar": "missed, with an error in a change of substrate of 0.80 eV, against a bar of 0.40 and 1.71 for predicting no change", "least_change_taken_as_resolved": "0.8 eV"}}, "failed": {"a barrier's change between two metals on one substrate": "an error of 0.44 eV, against a bar of 0.40 and 0.38 for predicting no change", "work of separation": "an error in a change of 1.04 J/m², against a bar of 0.45 and 0.54 for predicting no change"}}, "known_limit": "Against measurements of liquid metals on crystals with a gap, this method's works of separation did worse than predicting no change. They are those of ideal, clean faces, and can be many times the measured ones, above all on diamond, SiC and nitrides.", "warnings": ["Nothing tests how far the two crystals would react in time, or whether this interface could be grown. Other faces, endings or oxygen contents can give very different values."], "caution": "Some of these results are doubtful; see the notes after them.", "substrate": {"formula": "Sr2Sn", "space_group": "Pnma", "lattice_lengths_A": [8.388, 5.35, 10.078], "face": "(001)", "cells_in_the_ending": 1, "outer_planes_before_relaxing": "Sr, Sn at 0.7 Å, Sr at 1.1 Å, Sr at 2.6 Å", "on_the_relaxed_bare_face": "each element's outermost atom lies at a depth of 0.0 Å for Sr and 0.7 Å for Sn", "hse06_gap_eV": 0.53, "r2scan_rvv10_gap_without_spin_orbit_coupling_eV": 0.47, "spin_orbit_coupling_included": true, "bare_ionisation_energy_eV": 2.68, "bare_electron_affinity_eV": 2.16}, "film": {"formula": "CuS2", "space_group": "Pa-3", "lattice_lengths_A": [5.761, 5.761, 5.761], "face": "(100)", "cells_in_the_ending": 1, "outer_planes_before_relaxing": "S₂, Cu₂ at 0.6 Å, S₂ at 1.2 Å, S₂ at 2.9 Å", "on_the_relaxed_bare_face": "each element's outermost atom lies at a depth of 0.0 Å for S and 0.8 Å for Cu", "note": "The lattice lengths are the unstrained crystal's, and the bare levels the strained film's.", "bare_work_function_eV": 5.34}, "fit": "4 cells of CuS₂(100) on 3 of Sr₂Sn(001), with [011] along [100], in 134.6 Å² and 186 atoms; the film is strained by +3.0% and −1.5% in the plane and −0.5% along its normal", "values": {"electron_barrier_eV": 0.56, "hole_barrier_eV": -0.03, "work_of_separation_J_per_m2": 1.71, "shortest_distance_across_A": 2.41, "interface_dipole_eV": 2.63}, "standard_errors": {"electron_barrier_eV": 0.2, "hole_barrier_eV": 0.2, "interface_dipole_eV": 0.2}, "definitions": {"electron_barrier_eV": "The substrate's conduction edge less the Fermi level.", "hole_barrier_eV": "The Fermi level less the substrate's valence edge.", "work_of_separation_J_per_m2": "The energy to part the interface into two relaxed slabs, with the film still strained.", "shortest_distance_across_A": "The shortest distance between an atom of the substrate and one of the film.", "interface_dipole_eV": "How far joining raises the film's levels against the substrate's, from where a common vacuum level puts them.", "standard_errors": "Rough allowances for tied endings, a field in a slab, charge in r²SCAN's bands or a semimetal's gap on the k-mesh. They aren't statistical, and leave out the method's own error."}, "search": ["the learned potential PET-MAD, with D3's dispersion, relaxed 32 placings, and has a work of separation of 1.68 J/m² for this one", "Sr₂Sn ends, before relaxing and in one cell of its face, in Sr, Sn at 0.7 Å, Sr at 1.1 Å, Sr at 2.6 Å", "CuS₂ ends, before relaxing and in one cell of its face, in S₂, Cu₂ at 0.6 Å, S₂ at 1.2 Å, S₂ at 2.9 Å"], "other_endings": [], "bonding": "shortest distance across 2.41 Å (S–Sn, the film's atom first); contacts within 1.17 times their covalent radii and 0.7 Å of both atoms' shortest: S–Sn 3.0 per nm² at 2.41–2.58 Å, S–Sr 15.6 per nm² at 2.78–3.32 Å, Cu–Sr 4.5 per nm² at 3.01–3.48 Å", "structure": {"cell_A": [[0.0, 8.388, 0.0], [-16.051, 0.0, 0.0], [0.0, 0.0, 50.4]], "symbols": "Sr Sn Sr Sr Sn Sr Sr Sn Sr Sr Sn Sr Sr Sn Sr Sr Sn Sr Sr Sn Sr Sr Sn Sr Sr Sn Sr Sr Sn Sr Sr Sn Sr Sr Sn Sr Sr Sn Sr Sr Sn Sr Sr Sn Sr Sr Sn Sr Sr Sn Sr Sr Sn Sr Sr Sn Sr Sr Sn Sr Sr Sn Sr Sr Sn Sr Sr Sn Sr Sr Sn Sr Sr Sn Sr Sr Sn Sr Sr Sn Sr Sr Sn Sr Sr Sn Sr Sr Sn Sr S S Cu Cu S S S S Cu Cu S S S S Cu Cu S S S S Cu Cu S S S S Cu Cu S S S S Cu Cu S S S S Cu Cu S S S S Cu Cu S S S S Cu Cu S S S S Cu Cu S S S S Cu Cu S S S S Cu Cu S S S S Cu Cu S S S S Cu Cu S S S S Cu Cu S S S S Cu Cu S S", "substrate_atoms": 90, "positions_from_the_learned_potential_A": [[-6.69, 3.94, 7.61], [-9.36, 2.15, 8.35], [-9.37, 7.22, 8.33], [-6.69, 1.19, 10.03], [-6.69, 6.26, 10.24], [-9.36, 4.05, 11.1], [-9.36, 8.21, 12.47], [-6.69, 2.11, 13.21], [-6.69, 5.5, 13.55], [-9.36, 2.88, 15.03], [-9.36, 6.28, 15.37], [-6.69, 0.18, 16.11], [-6.69, 4.37, 17.5], [-9.36, 2.09, 18.25], [-9.36, 7.08, 18.59], [-6.69, 1.31, 20.07], [-6.69, 6.3, 20.41], [-9.36, 4.02, 21.15], [-9.36, 8.21, 22.54], [-6.69, 2.11, 23.29], [-6.69, 5.5, 23.62], [-9.36, 2.88, 25.11], [-9.36, 6.28, 25.44], [-6.69, 0.18, 26.19], [-6.69, 4.18, 27.6], [-9.39, 2.09, 28.29], [-9.26, 7.2, 28.57], [-6.99, 1.28, 30.84], [-6.66, 6.04, 30.27], [-9.86, 4.2, 31.1], [-1.34, 3.94, 7.61], [-4.01, 2.15, 8.35], [-4.02, 7.22, 8.33], [-1.34, 1.19, 10.03], [-1.34, 6.26, 10.24], [-4.01, 4.05, 11.1], [-4.01, 8.21, 12.47], [-1.34, 2.11, 13.21], [-1.34, 5.5, 13.55], [-4.01, 2.88, 15.03], [-4.01, 6.28, 15.37], [-1.34, 0.18, 16.11], [-1.34, 4.37, 17.5], [-4.01, 2.09, 18.25], [-4.01, 7.08, 18.59], [-1.34, 1.31, 20.07], [-1.34, 6.3, 20.41], [-4.01, 4.02, 21.15], [-4.01, 8.21, 22.54], [-1.34, 2.11, 23.29], [-1.34, 5.5, 23.62], [-4.01, 2.88, 25.11], [-4.01, 6.28, 25.44], [-1.34, 0.18, 26.19], [-1.34, 4.15, 27.6], [-4.03, 2.12, 28.37], [-4.0, 7.27, 28.9], [-1.21, 1.31, 30.79], [-1.28, 5.94, 30.2], [-3.99, 4.11, 31.35], [-12.04, 3.94, 7.61], [-14.71, 2.15, 8.35], [-14.72, 7.22, 8.33], [-12.04, 1.19, 10.03], [-12.04, 6.26, 10.24], [-14.72, 4.05, 11.1], [-14.71, 8.21, 12.47], [-12.04, 2.11, 13.21], [-12.04, 5.5, 13.55], [-14.71, 2.88, 15.03], [-14.71, 6.28, 15.37], [-12.04, 0.18, 16.11], [-12.04, 4.37, 17.5], [-14.71, 2.09, 18.25], [-14.71, 7.08, 18.59], [-12.04, 1.31, 20.07], [-12.04, 6.3, 20.41], [-14.71, 4.02, 21.15], [-14.71, 8.21, 22.54], [-12.04, 2.11, 23.29], [-12.04, 5.5, 23.62], [-14.71, 2.88, 25.11], [-14.71, 6.28, 25.44], [-12.04, 0.18, 26.19], [-12.04, 4.21, 27.45], [-14.69, 2.07, 28.27], [-14.82, 7.23, 28.54], [-12.0, 1.0, 30.28], [-12.09, 6.23, 29.86], [-14.31, 4.26, 31.04], [-14.4, 8.16, 42.79], [-1.51, 0.67, 42.76], [-12.36, 2.88, 41.98], [-0.48, 2.7, 41.98], [-14.43, 1.54, 41.73], [-11.26, 0.7, 41.69], [-13.34, 7.05, 39.81], [-0.45, 7.91, 39.82], [-14.51, 4.94, 39.31], [-14.48, 0.78, 39.32], [-15.67, 2.86, 38.69], [-12.48, 2.02, 38.7], [-14.48, 8.31, 36.89], [-1.6, 0.7, 36.89], [-12.54, 2.94, 36.33], [-0.44, 2.83, 36.52], [-14.55, 1.65, 35.77], [-11.31, 0.95, 35.64], [-13.34, 7.37, 33.59], [-0.6, 8.12, 33.27], [-14.5, 5.46, 33.89], [-14.71, 0.83, 33.65], [-15.74, 2.74, 32.82], [-12.3, 2.47, 32.55], [-6.37, 8.16, 42.79], [-9.54, 0.67, 42.76], [-4.33, 2.88, 41.98], [-8.51, 2.7, 41.98], [-6.4, 1.54, 41.73], [-3.23, 0.7, 41.69], [-5.31, 7.05, 39.81], [-8.48, 7.91, 39.82], [-6.49, 4.94, 39.31], [-6.45, 0.78, 39.32], [-7.64, 2.86, 38.69], [-4.46, 2.02, 38.7], [-6.54, 8.29, 36.99], [-9.65, 0.89, 36.85], [-4.46, 2.76, 36.39], [-8.5, 2.97, 36.45], [-6.55, 1.59, 35.83], [-3.33, 0.64, 35.82], [-5.34, 6.82, 34.06], [-8.51, 0.09, 33.13], [-6.24, 4.81, 33.91], [-6.42, 0.44, 33.88], [-7.6, 3.62, 32.63], [-4.69, 1.65, 32.9], [-2.36, 3.97, 42.79], [-5.52, 4.87, 42.76], [-0.32, 7.08, 41.98], [-4.49, 6.89, 41.98], [-2.39, 5.73, 41.73], [-15.27, 4.89, 41.69], [-1.3, 2.86, 39.81], [-4.47, 3.72, 39.82], [-2.47, 0.75, 39.31], [-2.44, 4.97, 39.32], [-3.63, 7.05, 38.69], [-0.45, 6.21, 38.7], [-2.43, 4.04, 36.94], [-5.65, 4.96, 37.04], [-0.47, 7.04, 36.53], [-4.48, 6.98, 36.39], [-2.44, 5.78, 35.85], [-15.43, 5.02, 35.86], [-1.69, 2.94, 33.33], [-4.49, 3.39, 34.1], [-2.77, 0.38, 33.62], [-2.19, 5.18, 33.73], [-3.68, 6.77, 32.77], [-0.45, 6.13, 32.61], [-10.39, 3.97, 42.79], [-13.55, 4.87, 42.76], [-8.35, 7.08, 41.98], [-12.52, 6.89, 41.98], [-10.41, 5.73, 41.73], [-7.24, 4.89, 41.69], [-9.33, 2.86, 39.81], [-12.49, 3.72, 39.82], [-10.5, 0.75, 39.31], [-10.47, 4.97, 39.32], [-11.65, 7.05, 38.69], [-8.47, 6.21, 38.7], [-10.52, 4.24, 36.93], [-13.69, 4.99, 36.95], [-8.54, 7.14, 36.58], [-12.45, 7.23, 36.45], [-10.49, 6.04, 35.88], [-7.34, 4.98, 35.9], [-9.31, 3.45, 33.85], [-12.68, 3.99, 33.93], [-10.34, 1.42, 33.59], [-10.81, 5.26, 33.84], [-11.66, 6.99, 32.34], [-8.61, 7.07, 31.45]], "relaxed_positions_A": [[-6.69, 3.94, 7.61], [-9.36, 2.15, 8.35], [-9.37, 7.22, 8.33], [-6.69, 1.19, 10.03], [-6.69, 6.26, 10.24], [-9.36, 4.05, 11.1], [-9.36, 8.21, 12.47], [-6.69, 2.11, 13.21], [-6.69, 5.5, 13.55], [-9.36, 2.88, 15.03], [-9.36, 6.28, 15.37], [-6.69, 0.18, 16.11], [-6.69, 4.37, 17.5], [-9.36, 2.09, 18.25], [-9.36, 7.08, 18.59], [-6.69, 1.31, 20.07], [-6.69, 6.3, 20.41], [-9.36, 4.02, 21.15], [-9.36, 8.21, 22.54], [-6.69, 2.11, 23.29], [-6.69, 5.5, 23.62], [-9.36, 2.88, 25.11], [-9.36, 6.28, 25.44], [-6.69, 0.18, 26.19], [-6.7, 4.11, 27.61], [-9.36, 2.08, 28.31], [-9.32, 7.19, 28.47], [-6.84, 1.29, 30.73], [-6.64, 6.23, 30.25], [-9.6, 4.13, 31.32], [-1.34, 3.94, 7.61], [-4.01, 2.15, 8.35], [-4.02, 7.22, 8.33], [-1.34, 1.19, 10.03], [-1.34, 6.26, 10.24], [-4.01, 4.05, 11.1], [-4.01, 8.21, 12.47], [-1.34, 2.11, 13.21], [-1.34, 5.5, 13.55], [-4.01, 2.88, 15.03], [-4.01, 6.28, 15.37], [-1.34, 0.18, 16.11], [-1.34, 4.37, 17.5], [-4.01, 2.09, 18.25], [-4.01, 7.08, 18.59], [-1.34, 1.31, 20.07], [-1.34, 6.3, 20.41], [-4.01, 4.02, 21.15], [-4.01, 8.21, 22.54], [-1.34, 2.11, 23.29], [-1.34, 5.5, 23.62], [-4.01, 2.88, 25.11], [-4.01, 6.28, 25.44], [-1.34, 0.18, 26.19], [-1.3, 4.07, 27.66], [-4.0, 2.05, 28.39], [-3.94, 7.19, 28.7], [-1.15, 1.16, 30.8], [-1.29, 6.01, 30.19], [-3.87, 4.02, 31.38], [-12.04, 3.94, 7.61], [-14.71, 2.15, 8.35], [-14.72, 7.22, 8.33], [-12.04, 1.19, 10.03], [-12.04, 6.26, 10.24], [-14.72, 4.05, 11.1], [-14.71, 8.21, 12.47], [-12.04, 2.11, 13.21], [-12.04, 5.5, 13.55], [-14.71, 2.88, 15.03], [-14.71, 6.28, 15.37], [-12.04, 0.18, 16.11], [-12.04, 4.37, 17.5], [-14.71, 2.09, 18.25], [-14.71, 7.08, 18.59], [-12.04, 1.31, 20.07], [-12.04, 6.3, 20.41], [-14.71, 4.02, 21.15], [-14.71, 8.21, 22.54], [-12.04, 2.11, 23.29], [-12.04, 5.5, 23.62], [-14.71, 2.88, 25.11], [-14.71, 6.28, 25.44], [-12.04, 0.18, 26.19], [-12.02, 4.1, 27.53], [-14.64, 2.06, 28.39], [-14.71, 7.19, 28.59], [-11.84, 0.93, 30.61], [-11.95, 6.09, 29.93], [-14.39, 4.48, 31.38], [-14.62, 8.21, 42.92], [-1.74, 0.72, 42.9], [-12.58, 2.93, 42.12], [-0.71, 2.74, 42.12], [-14.65, 1.59, 41.87], [-11.48, 0.75, 41.83], [-13.56, 7.1, 39.95], [-0.68, 7.96, 39.96], [-14.74, 4.99, 39.44], [-14.71, 0.82, 39.46], [-15.89, 2.9, 38.83], [-12.71, 2.07, 38.83], [-14.69, 8.32, 37.03], [-1.83, 0.69, 37.0], [-12.73, 2.96, 36.47], [-0.63, 2.8, 36.63], [-14.76, 1.62, 35.85], [-11.52, 1.02, 35.72], [-13.83, 7.32, 32.81], [-0.92, 7.97, 33.44], [-14.43, 5.76, 34.24], [-15.02, 0.67, 33.78], [-15.89, 2.65, 32.9], [-12.29, 2.73, 32.68], [-6.6, 8.21, 42.92], [-9.76, 0.72, 42.9], [-4.56, 2.93, 42.12], [-8.73, 2.74, 42.12], [-6.63, 1.59, 41.87], [-3.46, 0.75, 41.83], [-5.54, 7.1, 39.95], [-8.71, 7.96, 39.96], [-6.71, 4.99, 39.44], [-6.68, 0.82, 39.46], [-7.87, 2.9, 38.83], [-4.69, 2.07, 38.83], [-6.78, 8.36, 37.15], [-9.88, 0.95, 36.95], [-4.65, 2.79, 36.52], [-8.72, 3.03, 36.52], [-6.76, 1.63, 35.98], [-3.56, 0.62, 35.93], [-5.75, 6.82, 34.13], [-8.69, 0.84, 32.88], [-6.98, 4.54, 33.87], [-6.78, 0.52, 33.97], [-6.73, 4.13, 31.52], [-4.9, 1.69, 33.09], [-2.59, 4.02, 42.92], [-5.75, 4.91, 42.9], [-0.55, 7.13, 42.12], [-4.72, 6.94, 42.12], [-2.62, 5.78, 41.87], [-15.5, 4.94, 41.83], [-1.53, 2.9, 39.95], [-4.69, 3.76, 39.96], [-2.7, 0.79, 39.44], [-2.67, 5.02, 39.46], [-3.85, 7.1, 38.83], [-0.67, 6.26, 38.83], [-2.63, 4.06, 37.09], [-5.84, 5.05, 37.16], [-0.67, 7.03, 36.63], [-4.73, 7.02, 36.52], [-2.65, 5.8, 35.99], [-15.62, 5.06, 35.94], [-1.87, 2.81, 33.39], [-4.88, 3.45, 34.23], [-3.02, 0.45, 33.65], [-2.6, 5.08, 33.89], [-4.08, 6.76, 32.91], [-0.89, 6.0, 32.66], [-10.61, 4.02, 42.92], [-13.78, 4.91, 42.9], [-8.57, 7.13, 42.12], [-12.74, 6.94, 42.12], [-10.64, 5.78, 41.87], [-7.47, 4.94, 41.83], [-9.55, 2.9, 39.95], [-12.72, 3.76, 39.96], [-10.72, 0.79, 39.44], [-10.69, 5.02, 39.46], [-11.88, 7.1, 38.83], [-8.7, 6.26, 38.83], [-10.72, 4.33, 37.13], [-13.92, 4.99, 37.12], [-8.76, 7.2, 36.71], [-12.72, 7.16, 36.67], [-10.73, 6.12, 36.09], [-7.53, 5.08, 36.05], [-9.27, 3.81, 34.1], [-12.84, 4.05, 34.24], [-10.42, 1.82, 33.8], [-10.96, 5.41, 33.98], [-11.7, 6.87, 32.37], [-8.66, 7.13, 31.22]], "largest_force_eV_per_A": 0.073}, "notes_on_the_results": {"warnings": ["The Fermi level has reached r²SCAN's own valence band, whose carriers hold it back, so the barriers are less sure. The edges are read just behind the relaxed atoms.", "A negative barrier's size isn't reliable, since the edges were corrected after the charge had settled, and the k-mesh misses the band's extremum. It means that there is little or no barrier, and that the other is about the gap.", "The joined cell has rearranged, moving an atom of S in CuS₂ by 2.3 Å, and another search could end elsewhere.", "The crystals have begun to react or mix, and the values include that. These atoms have lost at least half of their shortest bonds to their own crystal, and are bonded to the other: 2 S of CuS₂ (from S to Sr) and 2 S of CuS₂ (from S to Sn)."]}, "run_times": ["structure search with the learned potential PET-MAD and D3 (186 atoms): 429 s on 16 vCPUs (AMD EPYC).", "r²SCAN+rVV10 potentials and edges of a bulk crystal in our DFT code (12 atoms): 5 s on 16 vCPUs (AMD EPYC).", "HSE06 band edges of a bulk crystal in our DFT code (12 atoms): 15 s on 16 vCPUs (Intel Xeon).", "r²SCAN+rVV10 relaxation of a slab in our DFT code, 4 runs (90 to 186 atoms): 88 to 3,853 s each on 16 vCPUs (AMD EPYC, Intel Xeon).", "r²SCAN+rVV10 single point of a slab in our DFT code (186 atoms): 331 s on 60 vCPUs (Intel Xeon).", "r²SCAN+rVV10 single point of a slab in our DFT code, 2 runs (90 to 96 atoms): 161 to 196 s each on 16 vCPUs (Intel Xeon)."]}